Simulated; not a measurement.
{"formula": "K4EuGe2Se6", "space_group": "C2", "property": "magnetic ground state among collinear orders", "method": {"name": "r²SCAN+rVV10", "program": "dft", "known_error": "On compounds whose moments are Eu's in our tests, it told rightly whether a magnet has a net moment or is an antiferromagnet in 40 of 65, gave a net moment to 25 of the 51 antiferromagnets, and gave moments to all 6 that have no magnetic order. Its competing phases and elements may have used any of our builds. Put on one zero, their energies agreed within 0.13 meV per atom in nine of ten, but about one magnetic run in fifty ended in another state."}, "notes": ["The moments are spins alone, and a site's is that within a sphere whose radius is about 0.4 of its atom's shortest bond.", "r²SCAN can make the volume of a compound of divalent Eu 5% too small.", "r²SCAN puts europium's filled 4f states too high, so the real gap may be much wider than r²SCAN's."], "caution": "Some of these results are doubtful; see the notes after them.", "values": {"magnetic_order": "ferromagnetic", "kind_of_order_is_decided_in_this_method": false, "net_moment_μB_per_formula_unit": 7.0, "magnetisation_T": 0.21, "site_moments_μB": {"Eu": 6.86}}, "structure": {"cell": {"a": 7.418, "b": 12.792, "c": 8.556, "beta": 106.7}, "sites": [["K", "2a", 0, 0, 0], ["K", "2a", 0, 0.3081, 0], ["K", "2a", 0, 0.6428, 0], ["K", "2b", 0, 0.1515, 0.5], ["Eu", "2b", 0, 0.482, 0.5], ["Ge", "4c", 0.0486, 0.8184, 0.6485], ["Se", "4c", 0.2129, 0.658, 0.728], ["Se", "4c", 0.2266, 0.8293, 0.2631], ["Se", "4c", 0.2487, 0.9655, 0.7334]], "relaxed_in": "r²SCAN+rVV10", "starting_structure": "a guess, made by putting other elements into another crystal's structure, and relaxing or resizing it with learned potentials"}, "ground_state": {"method": "r²SCAN+rVV10", "program": "dft", "energy_above_hull_meV_per_atom": 0}, "notes_on_the_results": {"notes": ["The magnetic order is undecided, since the lowest states are too close to rank with confidence. One of them has opposed spins and no net moment, and the values are for another. The spins lie 7.4 Å or more apart and hardly couple, so they would be paramagnetic at all but the lowest temperatures.", "This is the lowest state found from six collinear starts. With the full k-points, and relaxed only where that promised a gain, the best other state, in which the share of Eu–Eu pairs that are opposed is half at 7.39 Å and none at 8.56 Å, lies within 0.1 meV per Eu of it."]}}